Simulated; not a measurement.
{"series": "Ru in conducting borides, oxides and phosphides, on a non-metal's site", "what_changes": "the host", "about": "These values are gathered from the members' own records, and the series may have further members that aren't given here. A pair of members is compared in the methods that have both. The methods disagree on it if two put it in opposite orders, each by more than any stated margin, and it's otherwise too close to tell if one is within that margin. Signs are counted likewise. A percentage is null where the mean size is within the margin. Agreement between methods doesn't show that they're right.", "quantities": [{"quantity": "the solution energy from the guest's element, with the replaced atom going to its own pure element, in eV", "methods_and_checks": ["Calculated in the DFT code at 0 K, at r²SCAN's structures, which began from a learned potential's search. The other methods are single points. These solution energies haven't been checked against measurements."], "members": [{"member": "TiB₂ (B site)", "note": "Its own record lists a doubt.", "r²SCAN": 7.36, "PBEsol": 7.57, "RPBE": 7.07, "optB86b-vdW": 7.34}, {"member": "ZrB₂ (B site)", "note": "Its own record lists a doubt.", "r²SCAN": 5.67, "PBEsol": 5.92, "RPBE": 5.56, "optB86b-vdW": 5.76}, {"member": "NbB₂ (B site)", "note": "Its own record lists a doubt.", "r²SCAN": 2.59, "PBEsol": 2.95, "RPBE": 2.65, "optB86b-vdW": 2.78}, {"member": "MoP (P site)", "r²SCAN": 4.6, "PBEsol": 4.74, "RPBE": 4.24, "optB86b-vdW": 4.46}, {"member": "HfB₂ (B site)", "note": "Its own record lists a doubt.", "r²SCAN": 6.09, "PBEsol": 6.29, "RPBE": 5.8, "optB86b-vdW": 6.1}, {"member": "TaB₂ (B site)", "note": "Its own record lists a doubt.", "r²SCAN": 2.09, "PBEsol": 2.44, "RPBE": 2.03, "optB86b-vdW": 2.26}, {"member": "IrO₂ (O site)", "r²SCAN": 6.49, "PBEsol": 6.8, "RPBE": 5.85, "optB86b-vdW": 6.64}], "agreement": {"margin": 0.05, "all methods": {"on_each_member's_sign": {"agree": 7, "disagree": 0}, "on_each_pair's_order": {"agree": 20, "disagree": 0, "too_close_to_tell": 1}}, "PBEsol against r²SCAN": {"on_each_member's_sign": {"agree": 7, "disagree": 0}, "on_each_pair's_order": {"agree": 21, "disagree": 0}, "mean_difference": 0.26, "mean_absolute_difference_as_percent_of_the_mean_size": 5.2, "mean_absolute_difference_in_changes_between_members_as_percent_of_their_mean_size": 4.2}, "RPBE against r²SCAN": {"on_each_member's_sign": {"agree": 7, "disagree": 0}, "on_each_pair's_order": {"agree": 20, "disagree": 0, "too_close_to_tell": 1}, "mean_difference": -0.241, "mean_absolute_difference_as_percent_of_the_mean_size": 5.2, "mean_absolute_difference_in_changes_between_members_as_percent_of_their_mean_size": 11.5}, "optB86b-vdW against r²SCAN": {"on_each_member's_sign": {"agree": 7, "disagree": 0}, "on_each_pair's_order": {"agree": 21, "disagree": 0}, "mean_difference": 0.0643, "mean_absolute_difference_as_percent_of_the_mean_size": 2.2, "mean_absolute_difference_in_changes_between_members_as_percent_of_their_mean_size": 6.0}}}]}